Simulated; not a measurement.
{"formula": "Gd4Se3S4", "space_group": "C2/m", "property": "magnetic ordering temperature, exchange couplings and magnons", "method": {"name": "r²SCAN+rVV10 fit to collinear orders' energies, with a classical Monte Carlo", "program": "The DFT code and UppASD 6.0.2", "known_error": "Our tests had too few crystals with such spins to give its error."}, "notes": ["These values belong to the calculated collinear order, which may well not be the real one, and another order would have others.", "The couplings are from the energies of collinear orders, with the relaxed crystal held. 25 runs were made, in cells of up to 22 atoms. The k-meshes have 18 to 36 points.", "The model leaves out anisotropy, which can hold a collinear order against a small gain.", "The Curie–Weiss temperature is much rougher than an ordering temperature, and can have the wrong sign where couplings compete.", "A coupling's neighbours are the number of such pairs that an atom of its first site has, on average.", "With the same couplings, quantum spins S would have mean-field and Curie–Weiss temperatures (S + 1)/S times as large as these classical ones.", "The model leaves out the spins' dipolar energy, which matters where they order at a few kelvin.", "The remaining notes are on the crystal's structure and ground state.", "The gap in r²SCAN+rVV10 is typically 20 to 30% too narrow, by our tests.", "r²SCAN+rVV10 can choose the wrong magnetic order, or give one to a crystal that really has none."], "caution": "Some of these results are doubtful; see the notes after them.", "structure": {"cell": {"a": 6.725, "b": 13.179, "c": 6.717, "beta": 105.69}, "sites": [["Gd", "8j", 0.2449, 0.3443, 0.7469], ["Se", "2a", 0, 0, 0], ["Se", "4i", 0.3884, 0, 0.6118], ["S", "4g", 0, 0.2917, 0], ["S", "4h", 0, 0.205, 0.5]], "relaxed_in": "r²SCAN+rVV10", "starting_structure": "a guess, made by putting other elements into another crystal's structure, and relaxing or resizing it with learned potentials"}, "values": {"neel_temperature_K": null, "mean_field_temperature_K": null, "curie_weiss_temperature_K": -20, "model_keeps_the_order": false, "magnon_bandwidth_meV": null, "mean_spins_with_what_they_induce_μB": {"Gd": 7.0}, "chief_couplings": [{"pair": "Gd–Gd", "distance_Å": 3.99, "neighbours": 1, "spins": "opposed", "J_meV": -0.13}, {"pair": "Gd–Gd", "distance_Å": 4.1, "neighbours": 1, "spins": "parallel", "J_meV": -0.24}, {"pair": "Gd–Gd", "distance_Å": 4.13, "neighbours": 1, "spins": "opposed", "J_meV": -0.32}, {"pair": "Gd–Gd", "distance_Å": 4.16, "neighbours": 1, "spins": "opposed", "J_meV": -0.72}, {"pair": "Gd–Gd", "distance_Å": 4.18, "neighbours": 2, "spins": "parallel", "J_meV": -0.53}, {"pair": "Gd–Gd", "distance_Å": 4.2, "neighbours": 1, "spins": "opposed", "J_meV": -0.38}, {"pair": "Gd–Gd", "distance_Å": 5.34, "neighbours": 1, "spins": "opposed", "J_meV": -0.56}, {"pair": "Gd–Gd", "distance_Å": 5.38, "neighbours": 1, "spins": "opposed", "J_meV": -0.61}, {"pair": "Gd–Gd", "distance_Å": 5.73, "neighbours": 1, "spins": "opposed", "J_meV": -0.58}, {"pair": "Gd–Gd", "distance_Å": 5.82, "neighbours": 1, "spins": "opposed", "J_meV": -0.8}, {"pair": "Gd–Gd", "distance_Å": 6.73, "neighbours": 1, "spins": "opposed", "J_meV": 0.05}, {"pair": "Gd–Gd", "distance_Å": 6.77, "neighbours": 1, "spins": "opposed", "J_meV": 0.05}, {"pair": "Gd–Gd", "distance_Å": 7.04, "neighbours": 1, "spins": "opposed", "J_meV": 0.06}]}, "ground_state": {"method": "r²SCAN+rVV10", "program": "dft", "energy_above_hull_meV_per_atom": 22, "magnetic_order": "antiferromagnetic"}, "notes_on_the_results": {"notes": ["They are fitted to E = −Σ J e·e over pairs of unit vectors, so a positive J favours parallel spins. There are 16 couplings, out to 7.1 Å, which take in those of longer bonds. Of the couplings, 3 are too small to tell from none, and taken as none. The fit misses the energies by 0.02 meV per spin, where those energies span 4.0 meV per spin.", "All of one atom's couplings add up to: Gd +2.66 meV. In such a sum each counts as positive where it favours this order. In the model, parallel spins lie 3.9 meV per spin above this order, with the structure held.", "Cooled in UppASD, the model ends in a spiral or canted state, 0.11 meV per spin below this order. That gain is 7.8% of the cooled state's energy. In that state the Gd–Gd pairs at 4.13 Å that are opposed in this order have a mean cosine of +1.00, and the Gd–Gd pairs at 4.18 Å that are parallel in this order have a mean cosine of −0.38.", "In a classical Monte Carlo (UppASD) the cooled state orders at 6.3 K, against 11 K in mean field. Since that state isn't the collinear order that was calculated, neither of its temperatures is given as a value."]}, "run_times": {"this_property": ["r²SCAN+rVV10 single point, 3 runs (11 atoms, 36 k-points, spin-polarised): 29 to 43 s each on 4 vCPUs (Intel Xeon), summing to 1.8 min.", "r²SCAN+rVV10 single point, 22 runs (spin-polarised): from 8 s (11 atoms, 36 k-points) to 57 s (22 atoms, 18 k-points) on 16 vCPUs (Intel Xeon), summing to 6.6 min.", "UppASD, classical Heisenberg Monte Carlo temperature scan with the model's ground state (4 spins and 28 couplings per cell, supercells of some thousands of spins): 20 s on 16 vCPUs (AMD EPYC).", "Together these used 2.0 vCPU-hours."]}}